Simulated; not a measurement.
{"series": "Adsorption of the methylaluminium chlorides on bare tetragonal SrTiO₃(001), TiO₂-ended", "what_changes": "the number of Cl", "about": "These values are gathered from the members' own records, and the series may have further members that aren't given here. A pair of members is compared in the methods that have both. The methods disagree on it if two put it in opposite orders, each by more than any stated margin, and it's otherwise too close to tell if one is within that margin. Signs are counted likewise. A percentage is null where the mean size is within the margin. Agreement between methods doesn't show that they're right.", "quantities": [{"quantity": "adsorption energy, in eV", "methods_and_checks": ["Plane-wave PAW DFT, with one adsorbate in a periodic slab's cell. A learned potential proposed the poses, r²SCAN+rVV10 relaxed the best, and the other functionals took its lowest structure, which they relaxed again on metals and left as it was elsewhere, so another form may be lower in them. Each value is for the lowest structure found in which the adsorbate stays whole, counted from the clean slab and the free adsorbate, and is negative for binding. A member that reacted in every start, or in effect in its lowest structure, is missing. Reactions weren't searched for and no barrier was calculated, so a member with no remark on a lower product may be only metastable too. Members can also differ in their cell, as each one's coverage shows, and unlike surfaces in their slab's thickness and in how fully they're ended."], "members": [{"member": "AlMe3", "note": "0.8 per nm²; Al bonded to the surface's O at 1.80 Å; counted from the monomer, though its vapour can be largely dimers; the search also met a lower product of a reaction, at -3.32 eV in r²SCAN+rVV10; its class is unchecked against measurements", "r²SCAN+rVV10": -2.46, "rev-vdW-DF2": -2.03, "RPBE-D3": -2.05, "HSE06-D3": -2.68, "ωB97M-V": -2.53}, {"member": "AlMe2Cl", "note": "0.8 per nm²; C bonded to the surface's Ti at 2.24 Å, with 1 Al–C bond much stretched; counted from the monomer, though its vapour can be largely dimers; the search also met a lower product of a reaction, at -3.47 eV in r²SCAN+rVV10; its class is unchecked against measurements; its own record has a doubt", "r²SCAN+rVV10": -2.85, "rev-vdW-DF2": -2.36, "RPBE-D3": -2.31, "HSE06-D3": -3.14, "ωB97M-V": -2.93}, {"member": "AlCl3", "note": "0.8 per nm²; Cl bonded to the surface's Ti at 2.36 Å, with 2 Al–Cl bonds much stretched; counted from the monomer, though its vapour can be largely dimers; its class is unchecked against measurements; its own record has a doubt", "r²SCAN+rVV10": -4.03, "rev-vdW-DF2": -3.55, "RPBE-D3": -3.31, "HSE06-D3": -4.42, "ωB97M-V": -4.16}], "agreement": {"margin": 0.05, "all methods": {"on_each_member's_sign": {"agree": 3, "disagree": 0}, "on_each_pair's_order": {"agree": 3, "disagree": 0}}, "rev-vdW-DF2 against r²SCAN+rVV10": {"on_each_member's_sign": {"agree": 3, "disagree": 0}, "on_each_pair's_order": {"agree": 3, "disagree": 0}, "mean_difference": 0.467, "mean_absolute_difference_as_percent_of_the_mean_size": 15.0, "mean_absolute_difference_in_changes_between_members_as_percent_of_their_mean_size": 3.8}, "RPBE-D3 against r²SCAN+rVV10": {"on_each_member's_sign": {"agree": 3, "disagree": 0}, "on_each_pair's_order": {"agree": 3, "disagree": 0}, "mean_difference": 0.557, "mean_absolute_difference_as_percent_of_the_mean_size": 17.9, "mean_absolute_difference_in_changes_between_members_as_percent_of_their_mean_size": 19.7}, "HSE06-D3 against r²SCAN+rVV10": {"on_each_member's_sign": {"agree": 3, "disagree": 0}, "on_each_pair's_order": {"agree": 3, "disagree": 0}, "mean_difference": -0.3, "mean_absolute_difference_as_percent_of_the_mean_size": 9.6, "mean_absolute_difference_in_changes_between_members_as_percent_of_their_mean_size": 10.8}, "ωB97M-V against r²SCAN+rVV10": {"on_each_member's_sign": {"agree": 3, "disagree": 0}, "on_each_pair's_order": {"agree": 3, "disagree": 0}, "mean_difference": -0.0933, "mean_absolute_difference_as_percent_of_the_mean_size": 3.0, "mean_absolute_difference_in_changes_between_members_as_percent_of_their_mean_size": 3.8}}}]}